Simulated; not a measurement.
{"series": "Adsorption of compounds of Al on Si(111), with one CH₃ on each top Si atom", "what_changes": "the ligands", "about": "These values are gathered from the members' own records, and the series may have further members that aren't given here. A pair of members is compared in the methods that have both. The methods disagree on it if two put it in opposite orders, each by more than any stated margin, and it's otherwise too close to tell if one is within that margin. Signs are counted likewise. A percentage is null where the mean size is within the margin. Agreement between methods doesn't show that they're right.", "quantities": [{"quantity": "adsorption energy, in eV", "methods_and_checks": ["Plane-wave PAW DFT, with one adsorbate in a periodic slab's cell. A learned potential proposed the poses, r²SCAN+rVV10 relaxed the best, and the other functionals took its lowest structure, which they relaxed again on metals and left as it was elsewhere, so another form may be lower in them. Each value is for the lowest structure found in which the adsorbate stays whole, counted from the clean slab and the free adsorbate, and is negative for binding. A member that reacted in every start, or in effect in its lowest structure, is missing. Reactions weren't searched for and no barrier was calculated, so a member with no remark on a lower product may be only metastable too. Members can also differ in their cell, as each one's coverage shows, and unlike surfaces in their slab's thickness and in how fully they're ended."], "members": [{"member": "AlCl3", "note": "0.9 per nm²; Al partly bonded to the surface's C at 2.44 Å; counted from the monomer, though its vapour can be largely dimers; its class is unchecked against measurements", "r²SCAN+rVV10": -0.6, "rev-vdW-DF2": -0.49, "RPBE-D3": -0.5, "HSE06-D3": -0.68, "ωB97M-V": -0.62}, {"member": "AlMe2Cl", "note": "0.9 per nm²; no bond to the surface; counted from the monomer, though its vapour can be largely dimers; its class is unchecked against measurements", "r²SCAN+rVV10": -0.48, "rev-vdW-DF2": -0.41, "RPBE-D3": -0.42, "HSE06-D3": -0.52, "ωB97M-V": -0.52}, {"member": "AlMe3", "note": "0.9 per nm²; no bond to the surface; counted from the monomer, though its vapour can be largely dimers; its class is unchecked against measurements", "r²SCAN+rVV10": -0.46, "rev-vdW-DF2": -0.4, "RPBE-D3": -0.41, "HSE06-D3": -0.49, "ωB97M-V": -0.51}, {"member": "AlMe2(OiPr)", "note": "0.9 per nm²; no bond to the surface; counted from the monomer, though its vapour can be largely dimers; its class is unchecked against measurements", "r²SCAN+rVV10": -0.53, "rev-vdW-DF2": -0.46, "RPBE-D3": -0.46, "HSE06-D3": -0.55, "ωB97M-V": -0.6}, {"member": "AlEt3", "note": "0.9 per nm²; no bond to the surface; counted from the monomer, though its vapour can be largely dimers; its class is unchecked against measurements", "r²SCAN+rVV10": -0.6, "rev-vdW-DF2": -0.55, "RPBE-D3": -0.56, "HSE06-D3": -0.62, "ωB97M-V": -0.69}], "agreement": {"margin": 0.05, "all methods": {"on_each_member's_sign": {"agree": 5, "disagree": 0}, "on_each_pair's_order": {"agree": 5, "disagree": 1, "too_close_to_tell": 4}}, "rev-vdW-DF2 against r²SCAN+rVV10": {"on_each_member's_sign": {"agree": 5, "disagree": 0}, "on_each_pair's_order": {"agree": 6, "disagree": 0, "too_close_to_tell": 4}, "mean_difference": 0.072, "mean_absolute_difference_as_percent_of_the_mean_size": 13.5, "mean_absolute_difference_in_changes_between_members_as_percent_of_their_mean_size": 32.5}, "RPBE-D3 against r²SCAN+rVV10": {"on_each_member's_sign": {"agree": 5, "disagree": 0}, "on_each_pair's_order": {"agree": 5, "disagree": 0, "too_close_to_tell": 5}, "mean_difference": 0.064, "mean_absolute_difference_as_percent_of_the_mean_size": 12.0, "mean_absolute_difference_in_changes_between_members_as_percent_of_their_mean_size": 35.0}, "HSE06-D3 against r²SCAN+rVV10": {"on_each_member's_sign": {"agree": 5, "disagree": 0}, "on_each_pair's_order": {"agree": 7, "disagree": 0, "too_close_to_tell": 3}, "mean_difference": -0.038, "mean_absolute_difference_as_percent_of_the_mean_size": 7.1, "mean_absolute_difference_in_changes_between_members_as_percent_of_their_mean_size": 35.0}, "ωB97M-V against r²SCAN+rVV10": {"on_each_member's_sign": {"agree": 5, "disagree": 0}, "on_each_pair's_order": {"agree": 6, "disagree": 0, "too_close_to_tell": 4}, "mean_difference": -0.054, "mean_absolute_difference_as_percent_of_the_mean_size": 10.1, "mean_absolute_difference_in_changes_between_members_as_percent_of_their_mean_size": 42.5}}}]}